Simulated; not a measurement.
{"reaction": "MoO2Cl2 + SiH(CH3)3 → MoH(O)2Cl + SiCl(CH3)3", "what": "Exchange of ligands in the gas: Cl on Mo changes places with H on the Si of SiH(CH3)3.", "about": "One reaction of two uncharged molecules in the gas. The first is a precursor for atomic layer or chemical vapour deposition, a fragment of one or the product of its earlier exchanges, and the other a co-reactant, etchant, by-product or radical that it may meet. Such reactions run where doses overlap, and are only analogues of those on a surface. The reaction was listed by rule, so the same pair may react faster in another way, and its molecules may never have been made. Each is taken as a monomer, though some, such as BH3 and many of Al's, dimerise. Formulas show which atoms are joined, and no multiple bonds.", "method": {"program": "PySCF 2.15.1, in Gaussian basis sets with density fitting. Elements beyond Kr have scalar-relativistic core potentials, and lighter ones no relativity.", "search": "The learned potential OrbMol-v2 searched each molecule's shapes, conformers and spins. It sought the path from random guesses with the bonds half made, and by drawing the free molecules together, and followed each saddle down on both sides. Isomers of one complex are taken to interconvert freely.", "structures": "The lowest few forms of each molecule and the lowest path's saddles were relaxed in ωB97X-D3(BJ), in def2-TZVP with def2-SVP on C and H. So were that path's intermediates, and the reactants' complex and the deepest one where the potential binds them by over 34 kJ/mol, in one whole spin. That functional also gave the harmonic vibrations (by finite differences), the dipoles, the Mayer bond orders and the Hirshfeld charges, whose free atoms are spherical, spin-restricted Hartree–Fock ones.", "energies": "Single points on those structures in def2-TZVPD, with no counterpoise correction. ωB97M-V is the main method, and each molecule has the spin that is lowest in it. Open shells are unrestricted, and so is a singlet saddle, pair's complex or molecule with a partly filled d shell, where ωB97X-D3(BJ) finds that lower. Those states were tested for stability only in that functional, from which the others start. The d⁰ molecules of Cr, Ru and Os were tested too, unless a doubt says otherwise, but are taken as open shells only where all four functionals prefer that by 8 kJ/mol or more, since exact exchange favours it. Other singlet molecules are restricted and untested. r²SCAN has no exact exchange, and usually puts barriers too low. Spin–orbit coupling is left out, but for the levels of free O, OH and halogen atoms, which are from separate first-order PBE0 runs in our DFT code.", "CCSD(T)": "On restricted Hartree–Fock orbitals with a frozen core, in def2-TZVPP, plus MP2's change on going to def2-QZVPP. It isn't extrapolated to a complete basis. Transition metals' outer s and p shells, and the d shells of Ga to Br and In to I, are correlated in these valence bases with no counterpoise correction, which overbinds their saddles and complexes (by up to 26 kJ/mol, or 39%, in a few tests in MP2).", "thermal_terms": "Ideal gases at 1 bar, of rigid rotors with unscaled harmonic vibrations, each in one conformer. The entropy of modes under about 100 cm⁻¹ is damped by Grimme's formula. All the methods share these terms.", "rates": "Transition-state theory from the free reactants over each saddle, with Eckart's tunnelling. That is in series with their meeting, as hard spheres 5 Å across, and with the products' parting, by detailed balance with such a meeting (or for a single product, with its falling apart at kT/h). They're forward rates, in the limit of high pressure, with any complex in a steady state. An error of 10 kJ/mol changes one eightfold at 300 °C. The shared entropies' error can be tenfold too, and isn't in the spread."}, "known_errors": ["Against measurements on small molecules, ωB97M-V missed three of our five marks. Its reaction enthalpies are off by 7 kJ/mol on average (8%) in 27 cases with no transition metal, which passed, and by 20 (24%) in 14 with one, which missed. Its 16 rates of abstraction are off threefold on average, which passed. Its 12 other rates are off twentyfold, and their changes between like cases by 106%, which missed. The worst are its only two of transition metals: Ti(NMe2)4 with NH3 is ten million times too slow, for no known reason, and Fe(CO)4 with H2, which changes spin, 20,000 times too fast. Its 20 activation energies are off by 7 kJ/mol (42%), which missed. In that order CCSD(T), which lacks that Ti case, is off by 6%, 16%, elevenfold, eightfold and 21%. Four more cases have no calculated rate. Nearly all the rates are of silanes and germanes, and none is of Mo, W, Ru, Rh or Ir, nor of an exchange between centres, a silylation, an addition to an oxo or a transfer of O.", "In 47 random cases with a rate, most of them small, a separate search from other random starts gave one over ten times higher in 1 (2%), by 300,000 times, and over ten times lower in 2.", "DFT refines only the potential's lowest saddle for a stage, unless that fails. "], "molecules": {"MoO2Cl2": {"spin": "singlet", "reacting_bonds": ["Mo–Cl 2.24 Å, order 1.00"], "charges_e": ["Mo +0.89"], "dipole_D": 1.02, "symmetry_number": 2}, "SiH(CH3)3": {"spin": "singlet", "reacting_bonds": ["Si–H 1.49 Å, order 0.94"], "charges_e": ["Si +0.36"], "dipole_D": 0.64, "symmetry_number": 3}, "MoH(O)2Cl": {"spin": "singlet", "reacting_bonds": ["Mo–H 1.70 Å, order 0.93"], "charges_e": ["Mo +0.86"], "dipole_D": 1.49, "symmetry_number": 1}, "SiCl(CH3)3": {"spin": "singlet", "reacting_bonds": ["Si–Cl 2.08 Å, order 1.09"], "charges_e": ["Si +0.39"], "dipole_D": 2.32, "symmetry_number": 3}}, "reaction_enthalpy_at_298_K_kJ_mol": {"ωB97M-V": 4.4, "PW6B95-D3(BJ)": 16.5, "PBE0-D3(BJ)": 15.9, "r²SCAN-D4": 23.8, "CCSD(T)": 16.0, "range": "19.4 kJ/mol, 127% of their mean size", "signs": "agree"}, "of_which_zero_point_kJ_mol": -2.1, "reaction_entropy_at_298_K_J_mol_K": 7.5, "ωB97M-V_reaction_free_energy_at_1_bar_kJ_mol": {"100 °C": 1.6, "200 °C": 0.7, "300 °C": -0.3, "400 °C": -1.3}, "paths": [{"whole_spin": "singlet", "tries": 128, "path": "The lowest found. A lower one may exist.", "stages": [{"saddle_between": "the reactants' complex and the products' complex, by descents on the potential, whose saddle is like this one", "imaginary_mode_cm-1": "175i", "enthalpy_over_the_free_reactants_at_298_K_kJ_mol": {"ωB97M-V": 74.5, "PW6B95-D3(BJ)": 71.9, "PBE0-D3(BJ)": 67.8, "r²SCAN-D4": 75.6, "CCSD(T)": 76.1, "range": "8.3 kJ/mol, 11% of their mean size", "signs": "agree"}, "of_which_zero_point_kJ_mol": 3.6, "entropy_at_298_K_J_mol_K": -171.2, "parting": ["Mo–Cl 2.46 Å, order 0.64", "Si–H 1.74 Å, order 0.34"], "forming": ["Mo–H 1.76 Å, order 0.53", "Si–Cl 2.47 Å, order 0.49"], "other_bonds_between_the_two": ["Mo–Si 3.22 Å, order 0.18"], "charge_on_the_first_reactants_atoms_e": -0.16, "structure_Å": "Mo 0.00 0.00 0.00; Cl 0.54 1.65 -1.50; Cl -2.22 0.19 -1.03; O 1.05 -1.25 -0.32; O 0.34 0.63 1.50; C -2.99 0.14 2.19; H -3.78 -0.16 2.90; H -3.28 1.10 1.73; H -2.06 0.28 2.75; Si -2.84 -1.20 0.92; H -1.12 -1.16 0.71; C -2.36 -2.86 1.64; H -1.54 -2.77 2.37; H -3.24 -3.31 2.14; H -2.04 -3.56 0.85; C -4.44 -1.53 0.00; H -5.12 -2.06 0.69; H -4.27 -2.18 -0.87; H -4.92 -0.61 -0.34"}], "lowest_complexes_found": [{"what": "the products' complex", "enthalpy_over_the_free_reactants_at_298_K_kJ_mol": {"ωB97M-V": -18.6, "PW6B95-D3(BJ)": -10.4, "PBE0-D3(BJ)": -9.5, "r²SCAN-D4": 1.1, "range": "19.7 kJ/mol, 199% of their mean size", "signs": "too near zero to tell"}, "entropy_at_298_K_J_mol_K": -152.4, "parting": ["Mo–Cl 2.88 Å, order 0.28", "Si–H 4.44 Å, order 0.00"], "forming": ["Mo–H 1.70 Å, order 0.93", "Si–Cl 2.12 Å, order 0.88"], "charge_on_the_first_reactants_atoms_e": -0.12}]}], "rates": {"°C": [100, 200, 300, 400], "log10_rate_constant_cm3_per_molecule_and_s": {"ωB97M-V": [-25.9, -23.6, -22.0, -20.9], "PW6B95-D3(BJ)": [-25.5, -23.3, -21.8, -20.7], "PBE0-D3(BJ)": [-24.9, -22.8, -21.4, -20.4], "r²SCAN-D4": [-26.0, -23.7, -22.1, -21.0], "CCSD(T)": [-26.1, -23.7, -22.2, -21.1], "range": [1.2, 0.9, 0.8, 0.7]}, "ωB97M-V_log10_chance_per_collision": [-16.3, -14.1, -12.6, -11.6], "ωB97M-V_limited_at_300_°C_by": "a saddle", "ωB97M-V_tunnelling_factor_at_the_highest_saddle": [1.0, 1.0, 1.0, 1.0]}, "run_times": ["search over shapes, conformers and spins, with the learned potential OrbMol-v2, 4 runs (5 to 14 atoms): 17 to 29 s each on 4 vCPUs (AMD EPYC, Intel Xeon).", "ωB97X-D3(BJ) relaxations and vibrations, and single points in four functionals, in PySCF, 3 runs (5 to 14 atoms): 83 to 279 s each on 8 vCPUs (AMD EPYC, Intel Xeon).", "ωB97X-D3(BJ) relaxations and vibrations, and single points in four functionals, in PySCF (14 atoms): 213 s on 4 vCPUs (AMD EPYC).", "search for a reaction's path, with the learned potential OrbMol-v2, 2 runs (19 atoms): 366 to 569 s each on 16 vCPUs (AMD EPYC, Intel Xeon).", "ωB97X-D3(BJ) saddle search and vibrations, and single points in four functionals, in PySCF (19 atoms): 1,020 s on 16 vCPUs (AMD EPYC).", "ωB97X-D3(BJ) relaxation of a complex, its vibrations, and single points in four functionals, in PySCF (19 atoms): 1,357 s on 16 vCPUs (AMD EPYC).", "CCSD(T) in a triple-zeta basis, and MP2 in that and a quadruple-zeta one, in PySCF (19 atoms): 6,927 s on 32 vCPUs (AMD EPYC).", "CCSD(T) in a triple-zeta basis, and MP2 in that and a quadruple-zeta one, in PySCF, 3 runs (5 to 14 atoms): 125 to 525 s each on 8 vCPUs (AMD EPYC, Intel Xeon).", "CCSD(T) in a triple-zeta basis, and MP2 in that and a quadruple-zeta one, in PySCF (14 atoms): 504 s on 16 vCPUs (AMD EPYC)."]}